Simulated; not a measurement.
{"formula": "HfTi3Mn8", "space_group": "P3m1", "property": "Bader charges", "method": {"name": "r²SCAN, with Bader's analysis of the density", "program": "our DFT code", "known_error": "In our tests on over 100 crystals, our DFT code's and VASP's mean charges of an element differed by 0.01 e in the median, and by about 0.3 e at most, in perchlorates, where our DFT code's match a calculation with all the electrons."}, "notes": ["Sites are numbered by element in the order of the structure's list, and are given only where an element's atoms differ by 0.05 e or more.", "A range is over the atoms of one site, which the magnetic order or its distortion makes unlike.", "A Bader charge is not an oxidation state: in a salt it's usually smaller, and in an alloy it also counts how the atoms share the space.", "Our own script averages the atoms' charges, and gives any maximum of the density on a bond between two like atoms of a non-metal or metalloid to those atoms.", "Electrons between the atoms, as in an electride, count as an atom's unless the density has a maximum there.", "The values leave out spin–orbit coupling.", "The remaining notes are on the crystal's structure and ground state.", "r²SCAN can give a metal moments that are too large, or that the real one lacks, and can choose the wrong order."], "caution": "The crystal's structure or ground state is in some doubt; see the notes after the results.", "structure": {"cell": {"a": 5.033, "c": 8.006}, "sites": [["Hf", "1a", 0, 0, 0], ["Ti", "1a", 0, 0, 0.3674], ["Ti", "1b", "1/3", "2/3", 0.5013], ["Ti", "1b", "1/3", "2/3", 0.8566], ["Mn", "1c", "2/3", "1/3", 0.4321], ["Mn", "1c", "2/3", "1/3", 0.9306], ["Mn", "3d", 0.4944, 0.5056, 0.1854], ["Mn", "3d", 0.8383, 0.1617, 0.6783]], "relaxed_in": "r²SCAN", "starting_structure": "a guess, made by putting other elements into another crystal's structure, and relaxing or resizing it with learned potentials"}, "values": {"mean_charges_e": {"Hf": 1.18, "Ti": 1.17, "Mn": -0.59}, "charges_of_unlike_sites_e": {"Mn1": -0.58, "Mn2": -0.59, "Mn3": {"from": -0.6, "to": -0.53}, "Mn4": -0.6}, "mean_basin_volumes_Å3": {"Hf": 15.3, "Ti": 11.7, "Mn": 15.6}}, "ground_state": {"method": "r²SCAN", "program": "our DFT code", "energy_above_hull_meV_per_atom": 0, "magnetic_order": "antiferromagnetic"}, "notes_on_the_results": {"notes": ["The remaining notes are on the crystal's structure and ground state.", "A non-collinear magnetic order, of which none was calculated, is likely to be lower.", "In its magnetic order, a distortion strains the crystal by up to 1.5% and shifts atoms by up to 0.10 Å, which is averaged out in the structure that is given."]}, "run_times": {"this_property": ["Our DFT code, r²SCAN single point with Bader charges (24 atoms, 240 k-points, spin-polarised): 5.3 min on 16 vCPUs (AMD EPYC)."]}}